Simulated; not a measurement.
{"formula": "VSe2", "space_group": "R3m", "property": "orbital make-up of the electronic states", "method": {"name": "r²SCAN+rVV10, with Löwdin's projections of the states", "program": "our DFT code", "known_error": "In our tests on 61 crystals, our DFT code and VASP agreed within 0.05 eV on a centre and 1 point on a share nine times in ten, but another choice of orbitals often changes a share by 10 to 60% of itself, and typically moves a centre by 0.1 eV, or by 0.3 for an early metal's d and 0.7 for a metal's p."}, "notes": ["Our DFT code projects the states on free atoms' orbitals, made orthogonal by Löwdin's method, and our own script averages over energy, so counts and shares are approximate.", "A shell's centre is the mean energy of the middle 80% of its filled states, over all its element's atoms, and its marks are the means around their 10% and 90% points. Its count includes its share of the bonds, so a formally empty shell has one too.", "Energies are from the valence-band top, and states are counted down to −17 eV. A shell may have gaps between its marks, so its centre is a mean and needn't be a level. Weight in a distant band can pull a mark far out, and the centre too.", "The shares of the highest filled and the lowest empty state are means over any states that are degenerate with them. Those within 0.3 eV can differ, since a flatter band nearby can outweigh that state.", "The rest of the states lies in shells that aren't named, such as most elements' outer s, or in no orbital, as between the atoms. Most metals' empty p shells aren't projected on, so their neighbours' counts and shares take in part of that weight.", "These states are calculated without spin–orbit coupling, which would split Se 4p.", "The remaining notes are on the crystal's structure and ground state.", "Without a U, the gap in r²SCAN+rVV10 of a compound with moments on an open d shell can be several times too narrow.", "r²SCAN+rVV10 can choose the wrong magnetic order, or give one to a crystal that really has none."], "caution": "The crystal's structure or ground state is in some doubt; see the notes after the results.", "structure": {"cell": {"a": 3.336, "c": 19.167}, "sites": [["V", "3a", 0, 0, 0], ["Se", "3a", 0, 0, 0.2509], ["Se", "3a", 0, 0, 0.416]], "relaxed_in": "r²SCAN+rVV10", "starting_structure": "a guess, made by putting other elements into another crystal's structure, and relaxing or resizing it with learned potentials"}, "values": {"filled_shells": {"V 3d": {"electrons_per_atom": 3.8, "centre_eV": -2.16, "lower_mark_eV": -5.6, "upper_mark_eV": -0.7}, "Se 4p": {"electrons_per_atom": 4.4, "centre_eV": -3.01, "lower_mark_eV": -5.1, "upper_mark_eV": -1.1}}, "shares_within_0.3_eV_of_the_valence_band_top_percent": {"Se 4p": 60, "V 3d": 36, "the rest": 4}, "shares_within_0.3_eV_of_the_conduction_band_bottom_percent": {"V 3d": 83, "Se 4p": 10, "the rest": 6}, "shares_of_the_highest_filled_state_percent": {"V 3d": 63, "Se 4p": 32, "the rest": 5}, "shares_of_the_lowest_empty_state_percent": {"V 3d": 88, "Se 4p": 7, "the rest": 5}}, "ground_state": {"method": "r²SCAN+rVV10", "program": "our DFT code", "energy_above_hull_meV_per_atom": 5, "magnetic_order": "antiferromagnetic", "kind_of_order_is_decided_in_this_method": false}, "notes_on_the_results": {"notes": ["The remaining notes are on the crystal's structure and ground state.", "The magnetic order is undecided, since the lowest states are too close to rank with confidence.", "The gap depends on the order: in r²SCAN+rVV10 and on the same k-points, another state, with a net moment of 1.0 μB per formula unit, has a gap that is 0.11 eV narrower."]}, "run_times": {"this_property": ["Our DFT code, r²SCAN+rVV10 single point with density of states (6 atoms, 10×10×10 k-mesh, 19×19×19 k-mesh for the density of states, spin-polarised): 64 s on 16 vCPUs (AMD EPYC)."]}}